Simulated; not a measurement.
{"formula": "LuRu3O9", "space_group": "P2_1/m", "property": "altermagnetism and spin splitting", "method": {"name": "r²SCAN", "program": "dft", "known_error": "Its classing of a given order agreed with a second analysis for all 137 antiferromagnets in our tests, so it is as sure as the calculated order and structure."}, "notes": ["These values belong to the calculated collinear order, which may well not be the real one, and another order would have others.", "The remaining notes are on the crystal's structure and ground state.", "r²SCAN can choose the wrong magnetic order, or give one to a crystal that really has none."], "caution": "The crystal's structure or ground state is in some doubt; see the notes after the results.", "structure": {"cell": {"a": 5.101, "b": 7.23, "c": 7.981, "beta": 94.18}, "sites": [["Lu", "2e", 0.0343, 0.25, 0.4319], ["Ru", "2a", 0, 0, 0], ["Ru", "4f", 0.4633, 0.0045, 0.6939], ["O", "2e", 0.11, 0.25, 0.9848], ["O", "2e", 0.3237, 0.25, 0.6601], ["O", "2e", 0.4065, 0.25, 0.305], ["O", "4f", 0.1467, 0.5676, 0.7864], ["O", "4f", 0.2552, 0.5437, 0.4694], ["O", "4f", 0.3222, 0.5603, 0.1203]], "relaxed_in": "r²SCAN", "starting_structure": "a guess, made by putting other elements into another crystal's structure, and relaxing or resizing it with learned potentials"}, "values": {"is_altermagnet": false, "largest_spin_moment_within_a_sphere_μB": 1.18, "best_other_order_less_best_altermagnet_meV_per_magnetic_atom": -6.8}, "ground_state": {"method": "r²SCAN", "program": "dft", "energy_above_hull_meV_per_atom": 0, "magnetic_order": "antiferromagnetic"}, "notes_on_the_results": {"notes": ["In the calculated order, spins are opposed in all of the Ru2–Ru2 pairs at 3.15 Å and in all of the Ru1–Ru2 pairs at 3.53 Å. An element's sites are numbered as they come in the structure. The real crystal's pattern can be another.", "It isn't an altermagnet, since a translation takes one spin's atoms to the other's, which makes the two spins' bands the same at every k-point. Of the orders that were searched, the best altermagnet lies 6.8 meV per Ru higher.", "The remaining notes are on the crystal's structure and ground state.", "Without a U, the gap in r²SCAN of a compound with moments on an open d shell can be several times too narrow.", "The ground state leaves out spin–orbit coupling, which is strong on Ru, and can change or remove the moments, and with them the order and any gap."]}}